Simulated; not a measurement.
{"formula": "Sc7As3", "space_group": "P6_3mc", "property": "Bader charges", "method": {"name": "r²SCAN, with Bader's analysis of the density", "program": "our DFT code", "known_error": "In our tests on over 100 crystals, our DFT code's and VASP's mean charges of an element differed by 0.01 e in the median, and by about 0.3 e at most, in perchlorates, where our DFT code's match a calculation with all the electrons."}, "notes": ["Sites are numbered by element in the order of the structure's list, and are given only where an element's atoms differ by 0.05 e or more.", "A Bader charge is not an oxidation state: in a salt it's usually smaller, and in an alloy it also counts how the atoms share the space.", "Our own script averages the atoms' charges, and gives any maximum of the density on a bond between two like atoms of a non-metal or metalloid to those atoms.", "Electrons between the atoms, as in an electride, count as an atom's unless the density has a maximum there."], "caution": "The crystal's structure or ground state is in some doubt; see the notes after the results.", "structure": {"cell": {"a": 9.162, "c": 5.772}, "sites": [["Sc", "2b", "1/3", "2/3", 0], ["Sc", "6c", 0.1242, 0.8758, 0.161], ["Sc", "6c", 0.4665, 0.5335, 0.4151], ["As", "6c", 0.1923, 0.8077, 0.7116]], "relaxed_in": "r²SCAN", "starting_structure": "a guess, made by putting other elements into another crystal's structure, and relaxing or resizing it with learned potentials"}, "values": {"mean_charges_e": {"Sc": 0.93, "As": -2.17}, "charges_of_unlike_sites_e": {"Sc1": 1.15, "Sc2": 1.11, "Sc3": 0.67}, "mean_basin_volumes_Å3": {"Sc": 16.6, "As": 31.2}}, "ground_state": {"method": "r²SCAN", "program": "our DFT code", "energy_above_hull_meV_per_atom": 0, "magnetic_order": "ferromagnetic", "kind_of_order_is_decided_in_this_method": false}, "notes_on_the_results": {"notes": ["The remaining notes are on the crystal's structure and ground state.", "The magnetic order is undecided, since the lowest states are too close to rank with confidence. DFT often gives a metal weak moments that the real one lacks, so this one's may not be real."]}, "run_times": {"this_property": ["Our DFT code, r²SCAN single point with Bader charges (20 atoms, 360 k-points, spin-polarised): 1.9 min on 16 vCPUs (Intel Xeon)."]}}